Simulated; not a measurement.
{"series": "Selective deposition: MoOCl₄ [tetrachlorooxomolybdenum] on a layer of butanal on each surface", "what_changes": "the surface", "about": "These values are gathered from the members' own records, and the series may have further members that aren't given here. A pair of members is compared in the methods that have both. The methods disagree on it if two put it in opposite orders, each by more than any stated margin, and it's otherwise too close to tell if one is within that margin. Signs are counted likewise. A percentage is null where the mean size is within the margin. Agreement between methods doesn't show that they're right.", "quantities": [{"quantity": "the whole precursor's adsorption energy on the full layer, in eV", "methods_and_checks": ["Plane-wave PAW DFT on slabs in the DFT code. Learned potentials proposed the structures, r²SCAN+rVV10 converged them, and any other method is a single point on those. Energies have no zero-point terms. Each member has the fastest of its searched reactions, by transition-state theory at 250 °C and 10 Pa, so the sort can change along the series. A product can fall back until its by-product leaves, or until a further step uses it up, which is assumed to take a second. An H atom that splits off an arriving molecule on a metal is assumed not to return. The layer is one packing in a small periodic cell, on an ideal slab, and a missing molecule repeats in every cell. A real layer has a range of gaps, and boundaries and dirt, and can spread aside to make room. A co-reactant can also change it, as by hydrolysing a silane's remaining ligands. So these numbers don't say whether a real film grows. No barrier in a layer has been checked against a measurement. Forty cases on layers were searched again, from another seed and with twice the effort. In r²SCAN+rVV10, 76 bound states moved by 0.06 eV on average (5% of the binding), and three were lower by 0.2 to 0.9 eV. 126 reactions' tops moved by 0.15 eV (13% of their mean distance from the gas's level): 12 were lower by 0.2 to 1.3 eV, and 14 higher by 0.2 to 1.0. So the fastest rate at 250 °C moved over a hundredfold on 17 of 75 faces. Both searches share their potentials and their rules for sites, and can miss the same path. These are calculated steps on ideal slabs, and no forecast of whether or where a film grows, even where the methods agree. A rule that we built on such steps called 22 of 50 published cases of selective deposition rightly (44%), where always saying “no selectivity” gets 25."], "members": [{"member": "bare Mo(110)", "note": "It's held by a transfer of charge, with no bond, and so this depends on its coverage.", "r²SCAN+rVV10": -2.09, "rev-vdW-DF2": -1.66, "optB88-vdW": -1.91}, {"member": "bare TiN(100)", "note": "It's held by a transfer of charge, with no bond, and so this depends on its coverage.", "r²SCAN+rVV10": -1.7, "rev-vdW-DF2": -1.38, "optB88-vdW": -1.71}, {"member": "bare W(110)", "note": "It binds more strongly beyond a barrier to its entry. It's held by a transfer of charge, with no bond, and so this depends on its coverage.", "r²SCAN+rVV10": -1.36, "rev-vdW-DF2": -1.06, "optB88-vdW": -1.33}], "agreement": {"margin": 0.1, "all methods": {"on_each_member's_sign": {"agree": 3, "disagree": 0}, "on_each_pair's_order": {"agree": 3, "disagree": 0}}, "rev-vdW-DF2 against r²SCAN+rVV10": {"on_each_member's_sign": {"agree": 3, "disagree": 0}, "on_each_pair's_order": {"agree": 3, "disagree": 0}, "mean_difference": 0.35, "mean_absolute_difference_as_percent_of_the_mean_size": 20.4, "mean_absolute_difference_in_changes_between_members_as_percent_of_their_mean_size": 17.8}, "optB88-vdW against r²SCAN+rVV10": {"on_each_member's_sign": {"agree": 3, "disagree": 0}, "on_each_pair's_order": {"agree": 3, "disagree": 0}, "mean_difference": 0.0667, "mean_absolute_difference_as_percent_of_the_mean_size": 4.3, "mean_absolute_difference_in_changes_between_members_as_percent_of_their_mean_size": 26.0}}}, {"quantity": "the energy of the fastest reaction's top on the full layer, from the reactants, in eV", "methods_and_checks": ["Plane-wave PAW DFT on slabs in the DFT code. Learned potentials proposed the structures, r²SCAN+rVV10 converged them, and any other method is a single point on those. Energies have no zero-point terms. Each member has the fastest of its searched reactions, by transition-state theory at 250 °C and 10 Pa, so the sort can change along the series. A product can fall back until its by-product leaves, or until a further step uses it up, which is assumed to take a second. An H atom that splits off an arriving molecule on a metal is assumed not to return. The layer is one packing in a small periodic cell, on an ideal slab, and a missing molecule repeats in every cell. A real layer has a range of gaps, and boundaries and dirt, and can spread aside to make room. A co-reactant can also change it, as by hydrolysing a silane's remaining ligands. So these numbers don't say whether a real film grows. No barrier in a layer has been checked against a measurement. Forty cases on layers were searched again, from another seed and with twice the effort. In r²SCAN+rVV10, 76 bound states moved by 0.06 eV on average (5% of the binding), and three were lower by 0.2 to 0.9 eV. 126 reactions' tops moved by 0.15 eV (13% of their mean distance from the gas's level): 12 were lower by 0.2 to 1.3 eV, and 14 higher by 0.2 to 1.0. So the fastest rate at 250 °C moved over a hundredfold on 17 of 75 faces. Both searches share their potentials and their rules for sites, and can miss the same path. These are calculated steps on ideal slabs, and no forecast of whether or where a film grows, even where the methods agree. A rule that we built on such steps called 22 of 50 published cases of selective deposition rightly (44%), where always saying “no selectivity” gets 25."], "members": [{"member": "bare Mo(110)", "note": "MoOCl₄ → MoCl₄* + O*. Its product has a MoCl₄ with no bond to the face or the layer. Whether that would stay wasn't calculated. The single point of the reaction's top lies 1.01 eV below the run that made its structure, so the two are probably in different electronic states.", "r²SCAN+rVV10": -0.19, "rev-vdW-DF2": 0.63, "optB88-vdW": 0.25}, {"member": "bare TiN(100)", "note": "[C₄H₇O]* + MoOCl₄ → Cl* + [C₄H₇O]MoOCl₃*, where the inhibitor's group is in square brackets. It rises to its products."}, {"member": "bare W(110)", "note": "[C₄H₇O]* + MoOCl₄ → Cl* + [C₄H₇O]MoOCl₃*, where the inhibitor's group is in square brackets. Its top is a constrained structure, and no saddle.", "r²SCAN+rVV10": -1.3, "rev-vdW-DF2": -0.78, "optB88-vdW": -1.03}], "agreement": {"margin": 0.1, "all methods": {"on_each_member's_sign": {"agree": 1, "disagree": 1}, "on_each_pair's_order": {"agree": 1, "disagree": 0}}, "rev-vdW-DF2 against r²SCAN+rVV10": {"on_each_member's_sign": {"agree": 1, "disagree": 1}, "on_each_pair's_order": {"agree": 1, "disagree": 0}, "mean_difference": 0.67, "mean_absolute_difference_as_percent_of_the_mean_size": 89.9, "mean_absolute_difference_in_changes_between_members_as_percent_of_their_mean_size": 27.0}, "optB88-vdW against r²SCAN+rVV10": {"on_each_member's_sign": {"agree": 1, "disagree": 1}, "on_each_pair's_order": {"agree": 1, "disagree": 0}, "mean_difference": 0.355, "mean_absolute_difference_as_percent_of_the_mean_size": 47.7, "mean_absolute_difference_in_changes_between_members_as_percent_of_their_mean_size": 15.3}}}, {"quantity": "the whole precursor's adsorption energy on the layer with one molecule missing, in eV", "methods_and_checks": ["Plane-wave PAW DFT on slabs in the DFT code. Learned potentials proposed the structures, r²SCAN+rVV10 converged them, and any other method is a single point on those. Energies have no zero-point terms. Each member has the fastest of its searched reactions, by transition-state theory at 250 °C and 10 Pa, so the sort can change along the series. A product can fall back until its by-product leaves, or until a further step uses it up, which is assumed to take a second. An H atom that splits off an arriving molecule on a metal is assumed not to return. The layer is one packing in a small periodic cell, on an ideal slab, and a missing molecule repeats in every cell. A real layer has a range of gaps, and boundaries and dirt, and can spread aside to make room. A co-reactant can also change it, as by hydrolysing a silane's remaining ligands. So these numbers don't say whether a real film grows. No barrier in a layer has been checked against a measurement. Forty cases on layers were searched again, from another seed and with twice the effort. In r²SCAN+rVV10, 76 bound states moved by 0.06 eV on average (5% of the binding), and three were lower by 0.2 to 0.9 eV. 126 reactions' tops moved by 0.15 eV (13% of their mean distance from the gas's level): 12 were lower by 0.2 to 1.3 eV, and 14 higher by 0.2 to 1.0. So the fastest rate at 250 °C moved over a hundredfold on 17 of 75 faces. Both searches share their potentials and their rules for sites, and can miss the same path. These are calculated steps on ideal slabs, and no forecast of whether or where a film grows, even where the methods agree. A rule that we built on such steps called 22 of 50 published cases of selective deposition rightly (44%), where always saying “no selectivity” gets 25."], "members": [{"member": "bare Mo(110)", "note": "It's held by a transfer of charge, with no bond, and so this depends on its coverage. ", "r²SCAN+rVV10": -1.94, "rev-vdW-DF2": -1.57, "optB88-vdW": -1.81}, {"member": "bare TiN(100)", "note": "It's held by a transfer of charge, with no bond, and so this depends on its coverage.", "r²SCAN+rVV10": -1.81, "rev-vdW-DF2": -1.32, "optB88-vdW": -1.67}, {"member": "bare W(110)", "r²SCAN+rVV10": -3.96, "rev-vdW-DF2": -3.23, "optB88-vdW": -3.56}], "agreement": {"margin": 0.1, "all methods": {"on_each_member's_sign": {"agree": 3, "disagree": 0}, "on_each_pair's_order": {"agree": 3, "disagree": 0}}, "rev-vdW-DF2 against r²SCAN+rVV10": {"on_each_member's_sign": {"agree": 3, "disagree": 0}, "on_each_pair's_order": {"agree": 3, "disagree": 0}, "mean_difference": 0.53, "mean_absolute_difference_as_percent_of_the_mean_size": 20.6, "mean_absolute_difference_in_changes_between_members_as_percent_of_their_mean_size": 16.7}, "optB88-vdW against r²SCAN+rVV10": {"on_each_member's_sign": {"agree": 3, "disagree": 0}, "on_each_pair's_order": {"agree": 3, "disagree": 0}, "mean_difference": 0.223, "mean_absolute_difference_as_percent_of_the_mean_size": 8.7, "mean_absolute_difference_in_changes_between_members_as_percent_of_their_mean_size": 12.6}}}, {"quantity": "the energy of the fastest reaction's top on the layer with one molecule missing, from the reactants, in eV", "methods_and_checks": ["Plane-wave PAW DFT on slabs in the DFT code. Learned potentials proposed the structures, r²SCAN+rVV10 converged them, and any other method is a single point on those. Energies have no zero-point terms. Each member has the fastest of its searched reactions, by transition-state theory at 250 °C and 10 Pa, so the sort can change along the series. A product can fall back until its by-product leaves, or until a further step uses it up, which is assumed to take a second. An H atom that splits off an arriving molecule on a metal is assumed not to return. The layer is one packing in a small periodic cell, on an ideal slab, and a missing molecule repeats in every cell. A real layer has a range of gaps, and boundaries and dirt, and can spread aside to make room. A co-reactant can also change it, as by hydrolysing a silane's remaining ligands. So these numbers don't say whether a real film grows. No barrier in a layer has been checked against a measurement. Forty cases on layers were searched again, from another seed and with twice the effort. In r²SCAN+rVV10, 76 bound states moved by 0.06 eV on average (5% of the binding), and three were lower by 0.2 to 0.9 eV. 126 reactions' tops moved by 0.15 eV (13% of their mean distance from the gas's level): 12 were lower by 0.2 to 1.3 eV, and 14 higher by 0.2 to 1.0. So the fastest rate at 250 °C moved over a hundredfold on 17 of 75 faces. Both searches share their potentials and their rules for sites, and can miss the same path. These are calculated steps on ideal slabs, and no forecast of whether or where a film grows, even where the methods agree. A rule that we built on such steps called 22 of 50 published cases of selective deposition rightly (44%), where always saying “no selectivity” gets 25."], "members": [{"member": "bare Mo(110)", "note": "MoOCl₄ → its products* (Mo–O parted), between the inhibitors. Its top is a constrained structure, and no saddle. Somewhere on its path other bonds changed too, or an inhibitor was pushed up.", "r²SCAN+rVV10": -1.28, "rev-vdW-DF2": -0.78, "optB88-vdW": -1.07}, {"member": "bare TiN(100)", "note": "MoOCl₄ → MoOCl₃* + Cl*. No top was located. Somewhere on its path other bonds changed too, or an inhibitor was pushed up."}, {"member": "bare W(110)", "note": "MoOCl₄ → MoOCl₃* + Cl*. Its top is a constrained structure, and no saddle. Somewhere on its path inhibitors have moved across the face, with no barrier calculated for that.", "r²SCAN+rVV10": -3.91, "rev-vdW-DF2": -2.97, "optB88-vdW": -3.1}], "agreement": {"margin": 0.1, "all methods": {"on_each_member's_sign": {"agree": 2, "disagree": 0}, "on_each_pair's_order": {"agree": 1, "disagree": 0}}, "rev-vdW-DF2 against r²SCAN+rVV10": {"on_each_member's_sign": {"agree": 2, "disagree": 0}, "on_each_pair's_order": {"agree": 1, "disagree": 0}, "mean_difference": 0.72, "mean_absolute_difference_as_percent_of_the_mean_size": 27.7, "mean_absolute_difference_in_changes_between_members_as_percent_of_their_mean_size": 16.7}, "optB88-vdW against r²SCAN+rVV10": {"on_each_member's_sign": {"agree": 2, "disagree": 0}, "on_each_pair's_order": {"agree": 1, "disagree": 0}, "mean_difference": 0.51, "mean_absolute_difference_as_percent_of_the_mean_size": 19.7, "mean_absolute_difference_in_changes_between_members_as_percent_of_their_mean_size": 22.8}}}]}